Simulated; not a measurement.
{"property": "energy of slip along a plane", "host": "Ag", "host_structure": "fcc", "slip": "slip by 1/6[1 1 -2] on (1 1 1)", "condition": "−3% of normal strain", "series": ["The slip by 1/6[1 1 -2] on (1 1 1) in fcc Ag, by normal strain"], "definition": "It's the generalised stacking-fault energy: the excess over the perfect crystal, for each unit of area, as the crystal above a plane slips on that below. Its highest value is the unstable fault energy, and isn't a dislocation's Peierls barrier. On the straight path the atoms and the cell relax only along the normal. No atom relaxes along the vector, and the plane keeps its smallest cell, so a lower route may exist. The strain lies along the normal, with the plane's lattice held. Every functional's energy is at r²SCAN's constant normal stress, and counts the work done against that, which is most of the strain's effect, so their agreement on it says little.", "method": "r²SCAN, with plane waves and PAW, in a leaning periodic cell of 10 atoms with no vacuum, and one slip plane in its 23 Å. The learned potential PET-MAD mapped 77 shifts, up to 0.6 Å to either side of the straight path, in the unstrained neutral crystal. It found no route over 4% lower, and r²SCAN's top fell by under 2% when it was shaken and freed sideways. The plane waves faded out smoothly about a cutoff of 420 eV, with Gaussian smearing of 0.2 eV, and energies are taken to zero width. It was relaxed on 16×16×2 (generalised) k-points, and its energy is on 30×30×4 (generalised). The DFT code's search for lower electronic states ran on each final structure, and included magnetic ones. PBEsol, RPBE and LDA repeated the highest points and the end as single points on r²SCAN's structures, at 330, 330 and 330 eV. The structures were scaled by 0.988 for PBEsol, 1.026 for RPBE and 0.975 for LDA, which brings the pure host to that functional's own volume. There is no spin–orbit coupling, and no vibration or temperature. Neighbours are listed out to 3.54 Å, or to 1.22 times the nearest one's distance if that is more.", "known_errors": "The energy of slip hasn't been checked against measurements. Cells half as long again moved six curves' tops by 0.3% on average. A search on a wider grid, with about four times the points, found no lower unbroken path for any of 20 curves drawn at random. The effect of strain or of carriers hasn't been checked against measurements.", "geometry_r2SCAN": {"vector_in_the_printed_cells_ang": [1.451, 0.838, 0.0], "its_length_ang": 1.676, "gap_between_the_atomic_planes_ang": 2.299}, "straight_path": {"highest_energy_mJ_per_m2": {"r2SCAN": 143, "PBEsol": 163, "RPBE": 124, "LDA": 173}, "its_share_of_the_vector": 0.52, "steepest_slope_r2SCAN_GPa": 2.6, "curve_r2SCAN": {"share_of_the_vector": [0.1, 0.2, 0.3, 0.4, 0.5, 0.52, 0.6, 0.7, 0.8, 0.9, 1.0], "energy_mJ_per_m2": [17.4, 57.0, 98.5, 129, 142, 143, 136, 113, 77.7, 43.0, 27.8], "restoring_stress_GPa": [1.94, 2.6, 2.24, 1.34, 0.22, -0.01, -0.91, -1.83, -2.24, -1.71, 0.0], "expansion_along_the_normal_ang": [0.0, 0.02, 0.06, 0.07, 0.07, 0.06, 0.05, 0.03, 0.02], "shortest_distance_across_the_plane_ang": ["Ag–Ag 2.81", "Ag–Ag 2.79", "Ag–Ag 2.78", "Ag–Ag 2.78", "Ag–Ag 2.78", "Ag–Ag 2.78", "Ag–Ag 2.78", "Ag–Ag 2.79", "Ag–Ag 2.79", "Ag–Ag 2.82", "Ag–Ag 2.86"]}, "at_the_highest_point_r2SCAN": {"on_the_coarser_mesh_mJ_per_m2": 163, "nearest_inequivalent_atoms": [{"element": "Ag", "height_ang": -3.48, "neighbours_ang": "6 Ag at 2.845, 6 Ag at 2.903", "bader_charge_e": 0.0}, {"element": "Ag", "height_ang": -1.19, "neighbours_ang": "2 Ag at 2.780, 3 Ag at 2.845, 6 Ag at 2.903, 1 Ag at 3.431, 1 Ag at 3.480", "bader_charge_e": 0.0}], "cell_ang": [[2.903, 0.0, 0.0], [1.451, 2.514, 0.0], [-0.697, 1.274, 23.056]], "atoms_ang": ["Ag 1.451 0.838 1.116", "Ag 2.903 1.676 3.414", "Ag 1.451 2.514 5.712", "Ag 1.451 0.838 8.010", "Ag 2.903 1.676 10.309", "Ag 2.206 2.950 12.680", "Ag 2.206 1.274 14.980", "Ag 0.755 2.112 17.277", "Ag 2.206 2.950 19.575", "Ag 2.206 1.274 21.874"]}}, "energy_at_the_straight_path's_end_mJ_per_m2": {"r2SCAN": 27.8, "PBEsol": 32.5, "RPBE": 25.2}, "perfect_crystal_r2SCAN": {"space_group": "Fm-3m (225)", "unstrained_cell_to_which_the_indices_refer": {"a_ang": 4.105, "b_ang": 4.105, "c_ang": 4.105, "alpha": 90.0, "beta": 90.0, "gamma": 90.0}, "bulk_modulus_at_fixed_shape_and_sites_GPa": 103, "stress_xx_yy_zz_GPa_tension_positive": [-2.6, -2.6, -5.6], "atoms": [{"element": "Ag", "neighbours_ang": "6 Ag at 2.845, 6 Ag at 2.903", "bader_charge_e": 0.0}]}, "run_times": ["r²SCAN relaxation of the perfect crystal, in the DFT code (1 atoms): 11 s on 8 vCPUs (AMD EPYC).", "a search of paths of slip on the learned potential PET-MAD (5 atoms): 26 s on 16 vCPUs (Intel Xeon).", "r²SCAN single points of the perfect crystal, in the DFT code (10 atoms): 567 s on 8 vCPUs (Intel Xeon).", "r²SCAN relaxations and single points along a slip, in the DFT code, 2 runs (10 atoms): 352 to 1,467 s each on 16 vCPUs (AMD EPYC, Intel Xeon).", "r²SCAN relaxations and single points along a slip, in the DFT code, in which at least one calculation stopped for want of memory (10 atoms): 994 s on 16 vCPUs (Intel Xeon).", "PBEsol search for the perfect crystal's volume, in the DFT code (1 atoms): 5 s on 8 vCPUs (AMD EPYC).", "PBEsol single points on r²SCAN's structures, in the DFT code (10 atoms): 170 s on 16 vCPUs (Intel Xeon).", "RPBE search for the perfect crystal's volume, in the DFT code (1 atoms): 6 s on 8 vCPUs (AMD EPYC).", "RPBE single points on r²SCAN's structures, in the DFT code (10 atoms): 390 s on 16 vCPUs (Intel Xeon).", "LDA search for the perfect crystal's volume, in the DFT code (1 atoms): 4 s on 8 vCPUs (AMD EPYC).", "LDA single points on r²SCAN's structures, in the DFT code (10 atoms): 369 s on 16 vCPUs (Intel Xeon)."]}